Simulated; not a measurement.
{"formula": "Sc4Pt9Al24", "space_group": "P-1", "property": "plasma frequency and Fermi velocity", "method": {"name": "r²SCAN", "program": "The DFT code and BoltzTraP2 26.3.1", "known_error": "In our tests on 28 metals, its plasma frequencies missed the measured ones by 13% in the median and were mostly too high, most of all in the magnets Fe and FeSn, at 1.7 and 2.6 times the measured."}, "notes": ["BoltzTraP2 interpolated the bands from 1460 irreducible k-points. The sums over the Fermi surface are at 300 K, without spin–orbit coupling. The plasma frequency is Drude's, unscreened. All electrons are taken to have one mean free path λ, which isn't calculated. Correlations that make electrons heavier are left out."], "structure": {"cell": {"a": 7.417, "b": 7.42, "c": 12.964, "alpha": 79.09, "beta": 84.51, "gamma": 60.08}, "sites": [["Sc", "2i", 0.0007, 0.7326, 0.8085], ["Sc", "2i", 0.3317, 0.0625, 0.8085], ["Pt", "1a", 0, 0, 0], ["Pt", "2i", 0.0086, 0.1117, 0.6395], ["Pt", "2i", 0.3247, 0.4542, 0.6381], ["Pt", "2i", 0.3285, 0.3285, -0.0001], ["Pt", "2i", 0.3334, 0.2043, 0.3605], ["Al", "2i", -0.0005, 0.8136, 0.5603], ["Al", "2i", 0.0033, 0.3526, 0.9425], ["Al", "2i", 0.0042, 0.5582, 0.3229], ["Al", "2i", 0.127, 0.8119, 0.1839], ["Al", "2i", 0.3299, 0.6865, 0.9502], ["Al", "2i", 0.3324, 0.5211, 0.4376], ["Al", "2i", 0.3333, 0.1465, 0.5602], ["Al", "2i", 0.3346, 0.8871, 0.3232], ["Al", "2i", 0.3336, 0.9841, 0.0574], ["Al", "2i", 0.3361, 0.3943, 0.1827], ["Al", "2i", 0.3374, 0.7703, 0.6758], ["Al", "2i", 0.4542, 0.3969, 0.8168]], "relaxed_in": "r²SCAN", "starting_structure": "a guess, made by putting other elements into another crystal's structure, and relaxing or resizing it with learned potentials"}, "values": {"plasma_frequency_eV": 3.22, "rms_fermi_velocity_1e5_m_per_s": 5.75, "resistivity_times_mean_free_path_1e-16_ohm_m2": 29.1, "lowest_plasma_frequency_eV": 2.11, "highest_plasma_frequency_eV": 3.71, "resistivity_times_mean_free_path_along_best_axis_1e-16_ohm_m2": 22.9, "resistivity_times_mean_free_path_along_worst_axis_1e-16_ohm_m2": 59.1}, "ground_state": {"method": "r²SCAN", "program": "dft", "energy_above_hull_meV_per_atom": 0, "magnetic_order": "none"}, "notes_on_the_results": {"notes": ["The plasma frequency is 3.71 eV at 17° from a, 3.58 at 20° from the normal to the ac plane and 2.11 normal to the ab plane, with a root mean square of 3.22. On their own k-mesh, these sums have 0.20 states per eV and atom at the Fermi level.", "The resistivity times λ is 22.9 × 10⁻¹⁶ Ω m² at 4° from a, 23.5 at 10° from the normal to the ac plane and 59.1 normal to the ab plane, with a harmonic mean of 29.1."]}, "run_times": {"this_property": ["r²SCAN single point with band energies, 8 runs (37 atoms, 96 k-points): from 65 s (bands at 320 k-points) to 6.2 min (bands at 730 k-points) on 16 vCPUs, summing to 19 min.", "BoltzTraP2, band interpolation and Boltzmann transport, 4 runs (37 atoms, 8 bands): from 3 s (85 irreducible k-points) to 11 s (1,460 irreducible k-points) on 4 vCPUs (AMD EPYC), summing to 22 s.", "Together these used 5.1 vCPU-hours."]}}